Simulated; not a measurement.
{"property": "segregation of a dopant, solute or vacancy to a planar fault", "host": "GaP", "host_structure": "zinc-blende", "fault": "antiphase boundary on (1 1 0)", "guest": "Sb on a site of P, neutral", "series": ["Guests on sites of P at the antiphase boundary on (1 1 0) in zinc-blende GaP"], "definition": "A segregation energy is that of the cell with the guest at a site, less that with it at the reference, 8.7 Å from the fault's middle. A negative one means that the fault binds the guest. The two elements change places across the boundary, so that as built like atoms bond, as many of each. As the clean fault relaxed, its two sides moved 0.4 Å sideways from the ideal structure's. The record is for this charge alone, which needn't be the stable one.", "method": "r²SCAN in VASP 6.6.1, with plane waves and PAW, in a fixed periodic cell of 216 sites, in which the faults lie 17 Å apart and the guest 10.9 Å from its images. The learned potential PET-MAD, which knows no charge, relaxed 20 starts, with the guest or its neighbours pushed off each site. r²SCAN relaxed every atom, from each ideal site, shaken and without symmetry. It took the PAW files P, Ga and Sb_GW, and our own optimiser moved the atoms. Any Bader charges are critic2's, on VASP's grid, and any moments are within the PAW spheres. The plane waves had a cutoff of 350 eV, with Gaussian smearing of 0.01 eV, and energies are taken to zero width. The k-mesh was 2×2×1, shifted off Γ. Each final structure was run with and without spin, unless it had closed shells and a gap of over 0.4 eV, and the lower state kept. HSE06 and PBEsol repeated the main sites as single points on r²SCAN's structures, at 350 and 350 eV. The structures were scaled by 1.001 for PBEsol, which brings the pure host to that functional's own volume. HSE06 began from r²SCAN's spin, at the one k-point (¼, ¼, ¼) and with a coarser grid for the orbitals, and its energies add r²SCAN's change from those to its own mesh and grid. There is no spin–orbit coupling, and no vibration or temperature. Neighbours are listed out to 2.89 Å, or to 1.22 times the nearest one's distance if that is more. The clean fault's and the perfect crystal's values are from smaller cells, with their own meshes and cutoffs.", "known_errors": "No segregation energy has been checked against a measurement. Wider or longer cells moved ten guests' energies by 0.003 eV (3%) on average, and at most by 0.019. A search with about three times the starts, and harder shakes, changed one of 32 cases drawn at random by over 0.01 eV: an interstitial H, by 0.08. None of those guests had a lone pair. Any checks and tests that are quoted were made in another program, our DFT code, on like cells. On 33 cases in semiconductors, the two programs' segregation energies differed on average by 0.005 eV (2%) in r²SCAN and 0.004 (2%) in HSE06, and at most by 0.04 of 1.5 eV.", "doubts": ["Some of these results are doubtful; see the notes after them."], "segregation_energy_on_the_site_nearest_the_fault's_middle_eV": {"r2SCAN": -0.201, "HSE06": -0.187, "PBEsol": -0.157}, "agreement": "The methods agree on the sign. They span 0.044, or 24% of their mean size.", "sites": [{"height_ang": -0.96, "segregation_energy_eV": {"r2SCAN": -0.201, "HSE06": -0.187, "PBEsol": -0.157}, "r2SCAN": {"without_the_guest": {"neighbours_ang": "1 P at 2.210, 2 Ga at 2.398, 1 Ga at 2.406"}, "neighbours_ang": "1 P at 2.483, 2 Ga at 2.584, 1 Ga at 2.596", "move_off_the_site_ang": 0.06, "bader_charge_e": -0.1, "gap_on_a_mesh_that_misses_the_band_edges_eV": 1.69}}, {"height_ang": -2.93, "segregation_energy_eV": {"r2SCAN": 0.095, "HSE06": 0.097, "PBEsol": 0.092}, "r2SCAN": {"without_the_guest": {"neighbours_ang": "1 Ga at 2.353, 3 Ga at 2.363"}, "neighbours_ang": "3 Ga at 2.550, 1 Ga at 2.556", "move_off_the_site_ang": 0.01, "bader_charge_e": -0.4, "gap_on_a_mesh_that_misses_the_band_edges_eV": 1.68}}, {"height_ang": -4.82, "segregation_energy_eV": {"r2SCAN": -0.027}, "r2SCAN": {"without_the_guest": {"neighbours_ang": "2 Ga at 2.367, 2 Ga at 2.378"}, "neighbours_ang": "2 Ga at 2.553, 2 Ga at 2.572", "move_off_the_site_ang": 0.01, "bader_charge_e": -0.4, "gap_on_a_mesh_that_misses_the_band_edges_eV": 1.7}}, {"height_ang": -6.78, "segregation_energy_eV": {"r2SCAN": 0.081}, "r2SCAN": {"without_the_guest": {"neighbours_ang": "2 Ga at 2.360, 2 Ga at 2.367"}, "neighbours_ang": "4 Ga at 2.552", "move_off_the_site_ang": 0.0, "bader_charge_e": -0.4, "gap_on_a_mesh_that_misses_the_band_edges_eV": 1.7}}, {"height_ang": 8.7, "role": "the reference", "stands_at_eV": 0.0, "r2SCAN": {"without_the_guest": {"neighbours_ang": "2 Ga at 2.368, 2 Ga at 2.374"}, "neighbours_ang": "2 Ga at 2.553, 2 Ga at 2.566", "move_off_the_site_ang": 0.0, "bader_charge_e": -0.4, "gap_on_a_mesh_that_misses_the_band_edges_eV": 1.71}}], "relaxation_volume_at_the_reference_from_the_cell's_pressure_r2SCAN_ang3": 14.0, "clean_fault_r2SCAN": {"energy_mJ_per_m2": 569, "expansion_along_the_normal_ang": 0.016, "volume_for_each_site_ang3": 20.44}, "perfect_crystal_r2SCAN": {"space_group": "F-43m (216)", "unstrained_cell_to_which_the_indices_refer": {"a_ang": 5.466, "b_ang": 5.466, "c_ang": 5.466, "alpha": 90.0, "beta": 90.0, "gamma": 90.0}, "bulk_modulus_at_fixed_shape_and_sites_GPa": 91, "unstrained_gap_on_its_own_denser_mesh_eV": 1.9}, "structures_r2SCAN": {"about": "The atoms are those nearest the guest, in Å from it, with z along the fault's normal.", "cell_ang": [[0.0, 10.933, 0.0], [-11.596, 0.0, 0.0], [0.0, 0.0, 34.819]], "at_a_height_of_-0.96_ang": ["Sb 0.000 0.000 0.000", "P 0.003 1.227 2.159", "Ga -2.103 -1.499 0.072", "Ga 2.103 -1.499 0.071", "Ga 0.000 1.609 -2.038", "Ga -1.943 2.571 1.962", "Ga 1.948 2.572 1.963", "P 1.956 -2.652 -1.971", "P -1.959 -2.652 -1.971", "P -0.002 0.118 -3.877", "P -3.899 0.047 0.030", "P 3.900 0.046 0.030", "Ga 0.004 -0.320 3.955", "P 1.958 2.899 -1.971", "P -1.959 2.899 -1.971", "Ga -1.969 -2.968 1.949", "Ga 1.974 -2.968 1.949"], "at_the_reference": ["Sb 0.000 0.000 0.000", "Ga 2.074 1.488 0.000", "Ga -2.074 1.488 0.000", "Ga -0.001 -1.471 -2.103", "Ga 0.000 -1.471 2.103", "P 3.892 0.003 0.001", "P -3.893 0.004 0.001", "P 1.956 -2.768 -1.959", "P -1.958 -2.769 -1.959", "P -1.957 -2.770 1.960", "P 1.957 -2.769 1.960", "P 1.959 2.781 -1.956", "P -1.960 2.781 -1.955", "P -1.960 2.780 1.956", "P 1.961 2.780 1.956", "P -0.001 0.003 -3.949", "P 0.001 0.001 3.949"]}, "notes_on_the_results": {"doubts": ["The two farthest sites differ by 0.081 eV, or 40% of the largest energy near the fault, so the reference is that uncertain."]}, "run_times": ["r²SCAN relaxation of the perfect crystal, in VASP (2 atoms): 101 s on 16 vCPUs (AMD EPYC).", "a search of a boundary's structures on the learned potential PET-MAD (36 atoms): 53 s on 16 vCPUs (AMD EPYC).", "r²SCAN relaxation of a fault, with single points of it and of the perfect crystal, in VASP (36 atoms): 2,203 s on 32 vCPUs (AMD EPYC).", "a search of a guest's sites and forms on the learned potential PET-MAD (216 atoms): 81 s on 16 vCPUs (Intel Xeon).", "r²SCAN runs of the wide cell without a guest, in VASP, 2 runs (216 atoms): 419 to 2,933 s each on 32 vCPUs (AMD EPYC).", "r²SCAN relaxation and single point of a guest at one site, in VASP, 5 runs (216 atoms): 1,270 to 2,311 s each on 32 vCPUs (AMD EPYC, Intel Xeon).", "HSE06 single points on r²SCAN's structures, in VASP, 3 runs (216 atoms): 2,601 to 3,164 s each on 32 vCPUs (AMD EPYC).", "PBEsol search for the perfect crystal's volume, in VASP (2 atoms): 11 s on 16 vCPUs (AMD EPYC).", "PBEsol single points on r²SCAN's structures, in VASP, 3 runs (216 atoms): 243 to 361 s each on 32 vCPUs (AMD EPYC, Intel Xeon)."]}